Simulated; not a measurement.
{"formula": "Ra2AgF6", "space_group": "Cmce", "property": "a calculation that gave no result", "of": {"calculation": "magnetocrystalline anisotropy", "settings": {"functional": "r2SCAN", "self-consistent": false}}, "method": {"name": "magnetocrystalline anisotropy, for the crystal as relaxed in r²SCAN", "program": "dft"}, "notes": ["The remaining notes are on the crystal's structure and ground state.", "Nearly all the compounds of Ra from which the hull is built are copies of like elements' compounds, so a missing competing phase is likelier than usual.", "r²SCAN can choose the wrong magnetic order, or give one to a crystal that really has none."], "caution": "The crystal's structure or ground state is in some doubt; see the notes after the results.", "structure": {"cell": {"a": 16.292, "b": 6.218, "c": 6.163}, "sites": [["Ag", "4a", 0, 0, 0], ["Ra", "8d", 0.3466, 0, 0], ["F", "8d", 0.1275, 0, 0], ["F", "8e", 0.25, 0.252, 0.25], ["F", "8f", 0, 0.1519, 0.3079]], "relaxed_in": "r²SCAN", "starting_structure": "a guess, made by putting other elements into another crystal's structure, with its cell estimated from like compounds, by learned potentials and a fit to DFT's volumes"}, "ground_state": {"method": "r²SCAN", "program": "dft", "energy_above_hull_meV_per_atom": 0, "magnetic_order": "ferromagnetic", "kind_of_order_is_decided_in_this_method": false}, "notes_on_the_results": {"notes": ["The anisotropy is not settled, since the spins' response to spin–orbit coupling could not be solved in second variation. Self-consistent runs, which don't need that response, weren't made.", "The remaining notes are on the crystal's structure and ground state.", "The magnetic order is undecided, since the lowest states are too close to rank with confidence.", "Without a U, the gap in r²SCAN of a compound with moments on an open d shell can be several times too narrow."]}, "run_times": {"this_calculation": ["r²SCAN single point with force-theorem magnetic anisotropy, stopped by an error (18 atoms, 36 k-points, spin-polarised): 16 s on 16 vCPUs (AMD EPYC).", "r²SCAN single point (18 atoms, 36 k-points, spin-polarised): 74 s on 4 vCPUs (Intel Xeon).", "pymatgen, Ewald sums of magnetic dipoles: 1 s on 4 vCPUs (AMD EPYC).", "Together these used 9.3 vCPU-minutes."]}}